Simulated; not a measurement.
{"formula": "Nb3PoCl7", "space_group": "P6_3mc", "property": "orbital make-up of the electronic states", "method": {"name": "r²SCAN+rVV10, with Löwdin's projections of the states", "program": "our DFT code", "known_error": "In our tests on 61 crystals, our DFT code and VASP agreed within 0.05 eV on a centre and 1 point on a share nine times in ten, but another choice of orbitals often changes a share by 10 to 60% of itself, and typically moves a centre by 0.1 eV, or by 0.3 for an early metal's d and 0.7 for a metal's p."}, "notes": ["Our DFT code projects the states on free atoms' orbitals, made orthogonal by Löwdin's method, and our own script averages over energy, so counts and shares are approximate.", "A shell's centre is the mean energy of the middle 80% of its filled states, over all its element's atoms, and its marks are the means around their 10% and 90% points. Its count includes its share of the bonds, so a formally empty shell has one too.", "Energies are from the valence-band top, and states are counted down to −17 eV. A shell may have gaps between its marks, so its centre is a mean and needn't be a level. Weight in a distant band can pull a mark far out, and the centre too.", "The shares of the highest filled and the lowest empty state are means over any states that are degenerate with them. Those within 0.3 eV can differ, since a flatter band nearby can outweigh that state.", "The rest of the states lies in shells that aren't named, such as most elements' outer s, or in no orbital, as between the atoms. Most metals' empty p shells aren't projected on, so their neighbours' counts and shares take in part of that weight.", "These states are calculated without spin–orbit coupling, which would split Po 6p.", "The remaining notes are on the crystal's structure and ground state.", "Nearly all the compounds of Po from which the hull is built are copies of like elements' compounds, so a missing competing phase is likelier than usual."], "caution": "The crystal's structure or ground state is in some doubt; see the notes after the results.", "values": {"filled_shells": {"Nb 4d": {"electrons_per_atom": 3.9, "centre_eV": -2.63, "lower_mark_eV": null, "upper_mark_eV": -0.1}, "Po 6p": {"electrons_per_atom": 3.9, "centre_eV": -1.78, "lower_mark_eV": -4.4, "upper_mark_eV": -0.6}, "Cl 3p": {"electrons_per_atom": 5.3, "centre_eV": -4.38, "lower_mark_eV": -5.8, "upper_mark_eV": -2.7}}, "shares_within_0.3_eV_of_the_valence_band_top_percent": {"Nb 4d": 79, "Cl 3p": 10, "Po 6p": 9, "the rest": 2}, "shares_within_0.3_eV_of_the_conduction_band_bottom_percent": {"Nb 4d": 72, "Cl 3p": 22, "Po 6p": 1, "the rest": 4}, "shares_of_the_highest_filled_state_percent": {"Nb 4d": 74, "Cl 3p": 13, "Po 6p": 9, "the rest": 3}, "shares_of_the_lowest_empty_state_percent": {"Nb 4d": 73, "Cl 3p": 21, "Po 6p": 1, "the rest": 5}}, "structure": {"cell": {"a": 6.895, "c": 13.615}, "sites": [["Nb", "6c", 0.14, 0.86, 0], ["Po", "2a", 0, 0, 0.1637], ["Cl", "2b", "1/3", "2/3", 0.8982], ["Cl", "6c", 0.1668, 0.8332, 0.3851], ["Cl", "6c", 0.4996, 0.5004, 0.0951]], "relaxed_in": "r²SCAN+rVV10", "starting_structure": "a guess, made by putting other elements into another crystal's structure, with its cell estimated from like compounds, by learned potentials and a fit to DFT's volumes"}, "ground_state": {"method": "r²SCAN+rVV10", "program": "our DFT code", "energy_above_hull_meV_per_atom": 18, "magnetic_order": "none"}, "notes_on_the_results": {"notes": ["Part of Nb 4d lies far down, among the s bands, which pull its lower mark down to −8.5 eV, so that isn't given as a value.", "The remaining notes are on the crystal's structure and ground state.", "The crystal lies 18 meV per atom above another structure of this formula, one built by analogy with a form of Nb₃TeCl₇, in space group P-3m1.", "Spin–orbit coupling narrows the gap in r²SCAN+rVV10 little, if at all. In our tests on such compounds of Pb, Bi or Po, that gap was typically 20 to 30% narrower than HSE06's, which may itself be too wide."]}, "run_times": {"this_property": ["Our DFT code, r²SCAN+rVV10 single point with density of states (22 atoms, 75 k-points, 400-point k-mesh for the density of states): 1.8 min on 16 vCPUs (Intel Xeon)."]}}